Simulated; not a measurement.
{"property": "how strain changes a point defect's energies", "host": "rock-salt MgO", "formula": "MgO", "defect": "Na on a site of Mg paired with a vacancy of Mg", "symbol": "Na_Mg–v_Mg", "method": "Plane-wave PAW DFT, in a supercell of 160 sites with one k-point away from Γ, Gaussian smearing of 0.01 eV and no symmetry, at 0 K and without vibrations, dispersion or spin–orbit coupling. Each charge starts from its own lowest site, structure and spin, which a search of many sites, rebonded shapes and random moves had found in r²SCAN and HSE06, without strain and with an older build. HSE06 relaxed the atoms to 0.005 eV/Å without strain, and to 0.01 at each strain of the series. DD-r²SCAN and r²SCAN each moved the atoms again, without strain. Each method has its own lattice and elastic constants, and its cutoff's middle is 510 eV in HSE06, 570 eV in DD-r²SCAN and 570 eV in r²SCAN. DD-r²SCAN is a dielectric-dependent global hybrid on r²SCAN, whose 33.3% of exact exchange is the inverse of r²SCAN's optical permittivity. G₀W₀ gives only the slope of the host's gap, on r²SCAN's orbitals and lattice and among 6×6×6 k-points. Each relaxed cell was searched for lower electronic states, with an open shell's net spin held. A strained one starts from the unstrained structure and magnetic order, so another form may come lower under strain. Dipoles come from the stress less the perfect supercell's, averaged over the defect's own symmetry. Charged formation energies have Kumagai and Oba's correction, with r²SCAN's static permittivity and its slope in the strain. Their dipoles take the band edge's own slope, in place of the program's estimated offset.", "known_error": "Against measurements, and as a share of their mean size, HSE06 missed the volumes of 12 dopants in Si, Ge, GaAs and diamond by 20% on average, the pressure shifts of 16 levels in Si, Ge, GaAs and InP by 19%, and the traceless dipoles of 6 defects in Si and diamond by 26%, with every clear sign right. Most of those levels' shifts are largely the band's own. No other host was checked, and so no oxide or nitride.", "definitions": "Strain and stress are positive in tension. The conventional cell's a lies along x and its b in the plane of x and y, and tensors are listed as xx, yy, zz, yz, xz and xy. The elastic dipole is minus the formation energy's slope in the strain, with the atoms' chemical potentials fixed. The relaxation volume is that energy's slope in the pressure, where 1 Å³ is 6.24 meV/GPa. It's the crystal's change of volume at a fixed number of sites. An atom's listed neighbours are only its nearest, and may leave out bonds that are over about a tenth longer. So these volumes and the series leave out the new site that a vacancy's atom may take elsewhere, which its formation volume and enthalpy would include. A charged defect's values depend on where its electrons go, and have the Fermi level tied to the valence band's top unless they name the conduction band. Where a strain splits either edge, dipoles and slopes take its mean, while the series takes the highest valence state and the lowest conduction one. Under biaxial strain the crystal is a film on the named plane with a free face, and under uniaxial stress a bar along the named direction with free sides, both by linear elasticity. Planes or directions that are alike in HSE06 are listed apart where another method tells them apart. They may be alike only by chance. Otherwise that method's state has less symmetry, or a slight distortion was averaged away in HSE06, and then which of them is singled out is arbitrary. Slopes are for the printed orientation under each equivalent plane or direction. The series takes at each sign the one that lowers the energy most, as if the defect could turn. Each charge is oriented and turned by itself, so the difference of two charges' printed slopes needn't be a level's.", "notes": ["By the search it can also take the charge -3 and -2, at which it wasn't strained.", "All the methods share a supercell and k-point that needn't have the host's symmetry. Where an unpaired electron has nearly equal orbitals to choose from, that can pick one or turn the dipole."], "host_crystal": {"space_group": "Fm-3m", "a_b_c_Å": {"HSE06": [4.202, 4.202, 4.202], "DD-r²SCAN": [4.166, 4.166, 4.166], "r²SCAN": [4.204, 4.204, 4.204]}, "volume_per_atom_Å3": {"HSE06": 9.27, "DD-r²SCAN": 9.04, "r²SCAN": 9.29}, "bulk_modulus_GPa": {"HSE06": 167, "DD-r²SCAN": 181, "r²SCAN": 167}, "elastic_constants_in_HSE06_GPa": {"C11": 306, "C12": 97, "C44": 155}, "band_gap_eV": {"HSE06": 6.55, "DD-r²SCAN": 8.94, "r²SCAN": 5.69}, "gap_under_pressure_meV_per_GPa": {"HSE06": 64.5, "DD-r²SCAN": 64.7, "r²SCAN": 61.2, "G₀W₀": 73.0}, "dipole_to_add_per_unit_charge_for_the_conduction_band_in_HSE06_eV": [10.8, 10.8, 10.8, 0.0, 0.0, 0.0]}, "states": [{"charge": 1, "net_spin_μB": 4, "structure_in_HSE06": {"point_group_within_0.04_Å": "mm2", "in_words": "One Na has 6 O at 2.21 to 2.25 Å and 11 Mg at 2.95 to 3.04 Å, and lies on a site of Mg, which in the perfect crystal has 6 neighbours at a mean 2.10 Å. A site of Mg, which in the perfect crystal has 6 neighbours at a mean 2.10 Å, is empty, with 6 O at 2.11 to 2.17 Å from its middle. The largest moments, in μB, are 0.76 on O, 0.76 on O, 0.72 on O and 0.71 on O.", "nearest_atoms_Å": ["Na 0.00 -1.05 1.04", "O 0.00 1.05 -3.16", "O 0.00 3.16 -1.06", "O 0.00 -1.09 -1.20", "O 0.00 1.20 1.08", "O -2.16 1.04 -1.04", "O 2.17 1.04 -1.05", "O 2.21 -1.04 1.04", "O -2.21 -1.04 1.04", "O 0.00 -3.27 1.05", "O 0.00 -1.05 3.27", "Mg 2.08 -3.14 1.06", "Mg 2.08 -1.06 3.13", "Mg -2.09 -1.06 3.14", "Mg -2.09 -3.14 1.06", "Mg 0.00 -3.14 3.14", "Mg 2.13 1.03 1.02", "Mg -2.13 1.03 1.02", "Mg 2.14 -1.03 -1.03", "Mg -2.13 -1.03 -1.03"]}, "Bader_charges_and_volumes_in_HSE06": "Na +0.84 e and 6.4 Å³; the perfect host's Mg +1.74 e and 4.5 Å³; the perfect host's O -1.74 e and 14.1 Å³", "elastic_dipole_eV": {"HSE06": [9.3, 8.4, 8.4, -0.9, 0.0, 0.0], "DD-r²SCAN": [10.9, 9.5, 9.5, -0.8, 0.0, 0.0], "r²SCAN": [6.5, 6.4, 6.1, -1.2, 2.4, -0.5]}, "relaxation_volume_Å3": {"HSE06": 8.3, "DD-r²SCAN": 8.8, "r²SCAN": 6.1}, "relaxation_volume_with_the_Fermi_level_at_the_conduction_band_Å3": {"HSE06": 18.7, "DD-r²SCAN": 19.2, "r²SCAN": 15.9}, "slopes_of_the_formation_energy": {"meV_per_%_of_biaxial_strain": {"(0 0 1), (0 1 0)": {"HSE06": -123, "DD-r²SCAN": -147, "r²SCAN": -89}, "(1 0 0)": {"HSE06": -108, "DD-r²SCAN": -124, "r²SCAN": -86}}, "meV_per_%_of_strain_under_uniaxial_stress": {"[1 1 0]": {"HSE06": -59, "DD-r²SCAN": -69, "r²SCAN": -38}, "[1 -1 0]": {"HSE06": -59, "DD-r²SCAN": -69, "r²SCAN": -48}, "[1 0 -1]": {"HSE06": -59, "DD-r²SCAN": -69, "r²SCAN": -16}, "[0 1 1]": {"HSE06": -43, "DD-r²SCAN": -50, "r²SCAN": -28}, "[1 0 1]": {"HSE06": -59, "DD-r²SCAN": -69, "r²SCAN": -67}, "[0 1 -1]": {"HSE06": -61, "DD-r²SCAN": -66, "r²SCAN": -54}}}}, {"charge": 0, "net_spin_μB": 3, "structure_in_HSE06": {"point_group_within_0.04_Å": "m", "in_words": "One Na has 6 O at 2.21 to 2.25 Å and 11 Mg at 2.95 to 3.04 Å, and lies on a site of Mg, which in the perfect crystal has 6 neighbours at a mean 2.10 Å. A site of Mg, which in the perfect crystal has 6 neighbours at a mean 2.10 Å, is empty, with 6 O at 2.12 to 2.24 Å from its middle. The largest moments, in μB, are 0.76 on O, 0.75 on O, 0.72 on O and 0.11 on O.", "nearest_atoms_Å": ["Na 0.00 -1.05 1.04", "O 0.00 3.16 -1.05", "O 0.00 1.20 1.09", "O 0.00 -1.12 -1.20", "O -2.19 1.04 -1.02", "O 2.19 1.04 -1.02", "O 2.21 -1.04 1.04", "O -2.21 -1.04 1.04", "O 0.00 -3.27 1.05", "O -0.01 -1.05 3.27", "O 0.00 1.05 -3.29", "Mg 2.08 -1.06 3.14", "Mg 2.09 -3.14 1.06", "Mg -2.09 -3.14 1.05", "Mg -2.09 -1.06 3.14", "Mg 2.14 -1.02 -1.03", "Mg -2.13 -1.01 -1.03", "Mg 2.14 1.03 1.02", "Mg -0.01 -3.14 3.14", "Mg -2.14 1.03 1.02"]}, "Bader_charges_and_volumes_in_HSE06": "Na +0.84 e and 6.4 Å³", "elastic_dipole_eV": {"HSE06": [8.8, 6.8, 8.2, -1.5, 0.0, 0.0], "DD-r²SCAN": [10.2, 7.3, 9.0, -1.2, 0.0, 0.0], "r²SCAN": [6.0, 5.9, 5.9, 0.3, 2.0, -2.0]}, "relaxation_volume_Å3": {"HSE06": 7.6, "DD-r²SCAN": 7.8, "r²SCAN": 5.7}, "slopes_of_the_formation_energy": {"meV_per_%_of_biaxial_strain": {"(0 0 1)": {"HSE06": -104, "DD-r²SCAN": -121, "r²SCAN": -83}, "(0 1 0)": {"HSE06": -126, "DD-r²SCAN": -148, "r²SCAN": -83}, "(1 0 0)": {"HSE06": -93, "DD-r²SCAN": -103, "r²SCAN": -81}}, "meV_per_%_of_strain_under_uniaxial_stress": {"[1 1 0]": {"HSE06": -50, "DD-r²SCAN": -56, "r²SCAN": -19}, "[1 -1 0]": {"HSE06": -50, "DD-r²SCAN": -56, "r²SCAN": -60}, "[1 0 -1]": {"HSE06": -60, "DD-r²SCAN": -69, "r²SCAN": -19}, "[0 1 1]": {"HSE06": -29, "DD-r²SCAN": -35, "r²SCAN": -41}, "[1 0 1]": {"HSE06": -60, "DD-r²SCAN": -69, "r²SCAN": -60}, "[0 1 -1]": {"HSE06": -60, "DD-r²SCAN": -61, "r²SCAN": -36}}}}, {"charge": -1, "net_spin_μB": 2, "structure_in_HSE06": {"point_group_within_0.04_Å": "mm2", "in_words": "One Na has 6 O at 2.21 to 2.25 Å and 11 Mg at 2.95 to 3.03 Å, and lies on a site of Mg, which in the perfect crystal has 6 neighbours at a mean 2.10 Å. A site of Mg, which in the perfect crystal has 6 neighbours at a mean 2.10 Å, is empty, with 6 O at 2.17 to 2.25 Å from its middle. The largest moments, in μB, are 0.75 on O and 0.75 on O.", "nearest_atoms_Å": ["Na 0.00 1.04 -1.04", "O 0.00 1.12 1.20", "O 0.00 -1.20 -1.12", "O -2.21 1.05 -1.05", "O -2.21 -1.02 1.02", "O 2.21 1.05 -1.05", "O 2.21 -1.02 1.02", "O 0.00 3.27 -1.05", "O 0.00 1.05 -3.27", "O 0.00 -1.04 3.29", "O 0.00 -3.29 1.04", "Mg -2.08 1.06 -3.13", "Mg -2.09 3.14 -1.06", "Mg 2.09 3.14 -1.06", "Mg 2.09 1.06 -3.14", "Mg 0.01 3.15 -3.15", "Mg -2.14 -1.03 -1.01", "Mg -2.14 1.01 1.03", "Mg 2.14 1.01 1.03", "Mg 2.14 -1.03 -1.01"]}, "Bader_charges_and_volumes_in_HSE06": "Na +0.84 e and 6.4 Å³", "elastic_dipole_eV": {"HSE06": [9.2, 8.0, 8.0, -1.4, 0.0, 0.0], "DD-r²SCAN": [10.1, 8.4, 8.4, -1.0, 0.0, 0.0], "r²SCAN": [6.8, 6.9, 6.9, -1.3, 0.0, 0.0]}, "relaxation_volume_Å3": {"HSE06": 8.1, "DD-r²SCAN": 8.0, "r²SCAN": 6.6}, "relaxation_volume_with_the_Fermi_level_at_the_conduction_band_Å3": {"HSE06": -2.2, "DD-r²SCAN": -2.4, "r²SCAN": -3.2}, "slopes_of_the_formation_energy": {"meV_per_%_of_biaxial_strain": {"(0 0 1), (0 1 0)": {"HSE06": -121, "DD-r²SCAN": -135, "r²SCAN": -95}, "(1 0 0)": {"HSE06": -101, "DD-r²SCAN": -108, "r²SCAN": -97}}, "meV_per_%_of_strain_under_uniaxial_stress": {"[1 1 0], [1 -1 0], [1 0 -1], [1 0 1]": {"HSE06": -58, "DD-r²SCAN": -63, "r²SCAN": -45}, "[0 1 1]": {"HSE06": -33, "DD-r²SCAN": -40, "r²SCAN": -32}, "[0 1 -1]": {"HSE06": -63, "DD-r²SCAN": -61, "r²SCAN": -60}}}}], "levels": [{"transition": "(+1/0)", "notes": ["In r²SCAN it lies outside the gap."], "above_the_valence_band_eV": {"HSE06": 0.32, "DD-r²SCAN": 1.39, "r²SCAN": -0.09}, "growth_of_its_distance_from_the_valence_band_meV_per_GPa": {"HSE06": -5, "DD-r²SCAN": -6, "r²SCAN": -2}, "growth_of_its_distance_from_the_conduction_band_meV_per_GPa": {"HSE06": 69, "DD-r²SCAN": 71, "r²SCAN": 64}}, {"transition": "(0/-1)", "above_the_valence_band_eV": {"HSE06": 0.66, "DD-r²SCAN": 1.76, "r²SCAN": 0.22}, "growth_of_its_distance_from_the_valence_band_meV_per_GPa": {"HSE06": 3, "DD-r²SCAN": 1, "r²SCAN": 6}, "growth_of_its_distance_from_the_conduction_band_meV_per_GPa": {"HSE06": 61, "DD-r²SCAN": 64, "r²SCAN": 56}}], "agreement_of_the_methods": "Each of the defect's volumes and slopes has 3 methods. Of the 31 that aren't close to zero, they agree on every sign, and their range is a median 30% of the largest size. They differ on the order of the charges' volumes.", "series_in_HSE06": {"hydrostatic_pressure": {"volume_change_%": [-1.5, 0.0, 1.5], "pressure_GPa": [2.59, 0.0, -2.42], "band_gap_eV": [6.718, 6.554, 6.395], "charge_+1": {"change_in_formation_energy_meV": [124, 0, -132], "the_same_at_the_conduction_band_meV": [287, 0, -291], "mean_distance_from_Na_to_its_6_nearest_O_Å": [2.212, 2.226, 2.24], "mean_distance_from_an_empty_site_of_Mg_to_its_neighbours_Å": [2.122, 2.138, 2.155]}, "charge_0": {"change_in_formation_energy_meV": [115, 0, -122], "mean_distance_from_Na_to_its_6_nearest_O_Å": [2.212, 2.226, 2.241], "mean_distance_from_an_empty_site_of_Mg_to_its_neighbours_Å": [2.158, 2.175, 2.193]}, "charge_-1": {"change_in_formation_energy_meV": [122, 0, -129], "mean_distance_from_Na_to_its_6_nearest_O_Å": [2.212, 2.226, 2.241], "mean_distance_from_an_empty_site_of_Mg_to_its_neighbours_Å": [2.19, 2.207, 2.224]}, "(+1/0)_above_the_valence_band_eV": [0.314, 0.322, 0.331], "(0/-1)_above_the_valence_band_eV": [0.666, 0.658, 0.651]}, "biaxial_strain_on_(0 0 1)_unless_another_is_named": {"strain_%": [-2.0, -1.0, 0.0, 1.0, 2.0], "stress_GPa": [-7.76, -3.63, 0.0, 3.2, 6.02], "volume_change_per_unit_strain": 1.36, "band_gap_eV": [6.792, 6.671, 6.554, 6.392, 6.232], "rise_of_the_valence_top_beyond_its_mean_slope_meV": [51, 29, 0, 15, 28], "charge_+1": {"plane": ["(1 0 0)", "(1 0 0)", null, "(0 0 1)", "(0 0 1)"], "change_in_formation_energy_meV": [255, 133, 0, -110, -226], "the_same_at_the_conduction_band_meV": [493, 249, 0, -272, -548], "mean_distance_from_Na_to_its_6_nearest_O_Å": [2.2, 2.213, 2.226, 2.239, 2.253], "mean_distance_from_an_empty_site_of_Mg_to_its_neighbours_Å": [2.11, 2.125, 2.138, 2.156, 2.174]}, "charge_0": {"plane": ["(1 0 0)", "(1 0 0)", null, "(0 1 0)", "(0 1 0)"], "change_in_formation_energy_meV": [172, 90, 0, -129, -262], "mean_distance_from_Na_to_its_6_nearest_O_Å": [2.2, 2.214, 2.226, 2.239, 2.253], "mean_distance_from_an_empty_site_of_Mg_to_its_neighbours_Å": [2.147, 2.162, 2.175, 2.192, 2.21]}, "charge_-1": {"plane": ["(1 0 0)", "(1 0 0)", null, "(0 0 1)", "(0 0 1)"], "change_in_formation_energy_meV": [131, 68, 0, -140, -288], "mean_distance_from_Na_to_its_6_nearest_O_Å": [2.199, 2.213, 2.226, 2.239, 2.254], "mean_distance_from_an_empty_site_of_Mg_to_its_neighbours_Å": [2.175, 2.192, 2.207, 2.224, 2.244]}, "(+1/0)_above_the_valence_band_eV": [0.239, 0.279, 0.322, 0.303, 0.286], "(0/-1)_above_the_valence_band_eV": [0.618, 0.636, 0.658, 0.647, 0.632]}, "uniaxial_stress_along_[1 1 0]_unless_another_is_named": {"strain_%": [-1.0, 0.0, 1.0], "stress_GPa": [-3.36, 0.0, 3.15], "volume_change_per_unit_strain": 0.65, "band_gap_eV": [6.59, 6.554, 6.438], "rise_of_the_valence_top_beyond_its_mean_slope_meV": [33, 0, 45], "charge_+1": {"direction": ["[0 1 1]", null, "[0 1 -1]"], "change_in_formation_energy_meV": [66, 0, -21], "the_same_at_the_conduction_band_meV": [101, 0, -138], "mean_distance_from_Na_to_its_6_nearest_O_Å": [2.22, 2.226, 2.233], "mean_distance_from_an_empty_site_of_Mg_to_its_neighbours_Å": [2.135, 2.138, 2.148]}, "charge_0": {"direction": ["[0 1 1]", null, "[1 0 -1]"], "change_in_formation_energy_meV": [18, 0, -69], "mean_distance_from_Na_to_its_6_nearest_O_Å": [2.221, 2.226, 2.233], "mean_distance_from_an_empty_site_of_Mg_to_its_neighbours_Å": [2.175, 2.175, 2.184]}, "charge_-1": {"direction": ["[0 1 1]", null, "[0 1 -1]"], "change_in_formation_energy_meV": [-8, 0, -117], "mean_distance_from_Na_to_its_6_nearest_O_Å": [2.222, 2.226, 2.234], "mean_distance_from_an_empty_site_of_Mg_to_its_neighbours_Å": [2.208, 2.207, 2.221]}, "(+1/0)_above_the_valence_band_eV": [0.275, 0.322, 0.275], "(0/-1)_above_the_valence_band_eV": [0.632, 0.658, 0.61]}}, "run_times": ["HSE06 relaxation and search for lower states of the perfect supercell, in the DFT code (160 atoms): 27 s on one H100.", "HSE06 relaxation and search for lower states, in the DFT code, 3 runs (159 atoms): 37 to 66 s each on one H100.", "HSE06 relaxations and searches for lower states under strain of the perfect supercell, in the DFT code, 2 runs (160 atoms): 40 to 42 s each on one H100.", "HSE06 relaxations and searches for lower states under strain of the perfect supercell, in the DFT code, 5 runs (160 atoms): 40 to 85 s each on one H200.", "HSE06 relaxations and searches for lower states under strain, in the DFT code, 3 runs (159 atoms): 231 to 259 s each on one H100.", "DD-r²SCAN relaxation and search for lower states of the perfect supercell, in the DFT code (160 atoms): 33 s on one H200.", "DD-r²SCAN relaxation and search for lower states, in the DFT code, 3 runs (159 atoms): 61 to 93 s each on one H100.", "r²SCAN relaxation and search for lower states of the perfect supercell, in the DFT code (160 atoms): 104 s on 8 vCPUs (AMD EPYC).", "r²SCAN relaxation and search for lower states, in the DFT code, 3 runs (159 atoms): 208 to 992 s each on 8 vCPUs (AMD EPYC, Intel Xeon)."]}